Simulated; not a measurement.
{"material": "R-3m Bi(0001) on P6₃/mmc GaS(0001)", "family": "metals on semiconductors and insulators", "design": {"substrate": "GaS", "film": "Bi", "fit": 1}, "method": "One abrupt interface between two stoichiometric slabs in vacuum, at 0 K, with the film strained to the substrate. Indices are on the axes of each space group's standard setting. Each crystal was relaxed beforehand in r²SCAN+rVV10 in VASP. The learned potential PET-MAD ranked its faces and endings, and with D3 chose the arrangement, and but for magnetic metals and some other magnets set the film's thinning and inner displacements and each slab's far face, which DFT holds as they are. r²SCAN+rVV10 in our DFT code (PAW, 480 eV, dipole correction) relaxed up to 6 Å on each side of the interface, and the same atoms of each slab alone, for up to three pairs of endings. The values are those of the pair with the highest work of separation less the cost of its two cuts, which is the potential's less what the bare slabs gain in DFT. Band edges are those of the unstrained bulk crystals in HSE06, plus any spin–orbit shift from r²SCAN in VASP, lined up by the atoms' potentials in each slab's middle, and followed to the interface along any field there.", "check_against_measurements": {"summary": "The barriers were compared with published measurements on 249 pairs, whatever face was measured and with a pair's two barriers related by its measured gap, and were 0.45 eV off for electrons and 0.53 for holes (root mean square), with the largest misses on wide gaps. Their differences between two substrates under one metal beat predicting none, though for electrons only narrowly without the gaps of over 5 eV, but those between two metals on one substrate didn't: they were 0.44 eV off against 0.38, though 70% of those measured at 0.2 eV or more had the right sign. The works were compared with those of 62 pairs, mostly from liquid drops on ceramics or glass and then raised by 28% (the median by which the solid metals' calculated surface energies exceed their liquids' measured surface tensions), and were 0.76 J/m² too high on average, most of all on nitrides, SiC and diamond, and their differences were worse than predicting none (1.04 against 0.54 J/m²). The dipole is unchecked. Where two metals' barriers were calculated to differ by 0.65 eV or more, the measured difference was typically a third of that, so a ranking of metals is the calculation's, and may not hold in real contacts. The 25 electron barriers that were calculated at 0.6 eV or less, with 1.5 eV or more for holes, were 0.5 eV too low on average. About a fifth of the library was added after this comparison: most of its magnets, ordered alloys and semimetals, every crystal of over 24 atoms, and those with Pr, Nd or a noble gas. Eleven electron barriers with those metals, seven of them Cr's, were then 0.77 eV off, or 0.43 without Cr on BN, which was 2.2 eV too low. Three more were stopped unfinished.", "properties": {"electron barrier": {"bar": "missed, with an error in a change of substrate of 0.63 eV, against a bar of 0.40 and 1.31 for predicting no change", "least_change_taken_as_resolved": "0.65 eV"}, "hole barrier": {"bar": "missed, with an error in a change of substrate of 0.80 eV, against a bar of 0.40 and 1.71 for predicting no change", "least_change_taken_as_resolved": "0.8 eV"}}, "failed": {"a barrier's change between two metals on one substrate": "an error of 0.44 eV, against a bar of 0.40 and 0.38 for predicting no change", "work of separation": "an error in a change of 1.04 J/m², against a bar of 0.45 and 0.54 for predicting no change"}}, "known_limit": "Against measurements of liquid metals on crystals with a gap, this method's works of separation did worse than predicting no change. They are those of ideal, clean faces, and can be many times the measured ones, above all on diamond, SiC and nitrides.", "warnings": ["Nothing tests how far the two crystals would react in time, or whether this interface could be grown. Other faces, endings or oxygen contents can give very different values."], "caution": "Some of these results are doubtful; see the notes after them.", "substrate": {"formula": "GaS", "space_group": "P6_3/mmc", "lattice_lengths_A": [3.578, 3.578, 15.471], "face": "(0001)", "cells_in_the_ending": 1, "outer_planes_before_relaxing": "S, Ga at 1.1 Å", "on_the_relaxed_bare_face": "each element's outermost atom lies at a depth of 0.0 Å for S and 1.1 Å for Ga", "hse06_gap_eV": 2.28, "r2scan_rvv10_gap_without_spin_orbit_coupling_eV": 1.82, "spin_orbit_coupling_included": true, "bare_ionisation_energy_eV": 6.06, "bare_electron_affinity_eV": 3.79}, "film": {"formula": "Bi", "space_group": "R-3m", "lattice_lengths_A": [4.524, 4.524, 12.052], "face": "(0001)", "cells_in_the_ending": 1, "outer_planes_before_relaxing": "Bi, Bi at 1.6 Å", "note": "The lattice lengths are the unstrained crystal's, and the bare levels the strained film's.", "bare_work_function_eV": 4.4}, "fit": "4 cells of Bi(0001) on 7 of GaS(0001), with [2-1-10] along [5-4-10], in 77.6 Å² and 108 atoms; the film is strained by +4.6% and +4.6% in the plane and −6.4% along its normal", "values": {"electron_barrier_eV": 0.44, "hole_barrier_eV": 1.84, "work_of_separation_J_per_m2": 0.23, "shortest_distance_across_A": 3.53, "interface_dipole_eV": 0.18}, "standard_errors": {}, "definitions": {"electron_barrier_eV": "The substrate's conduction edge less the Fermi level.", "hole_barrier_eV": "The Fermi level less the substrate's valence edge.", "work_of_separation_J_per_m2": "The energy to part the interface into two relaxed slabs, with the film still strained.", "shortest_distance_across_A": "The shortest distance between an atom of the substrate and one of the film.", "interface_dipole_eV": "How far joining raises the film's levels against the substrate's, from where a common vacuum level puts them."}, "search": ["the learned potential PET-MAD, with D3's dispersion, relaxed 32 placings, and has a work of separation of 0.27 J/m² for this one", "GaS ends, before relaxing and in one cell of its face, in S, Ga at 1.1 Å", "Bi ends, before relaxing and in one cell of its face, in Bi, Bi at 1.6 Å"], "other_endings": [], "bonding": "shortest distance across 3.53 Å (Bi–S, the film's atom first); contacts within 1.17 times their covalent radii and 0.7 Å of both atoms' shortest: none", "structure": {"cell_A": [[-1.789, 9.297, 0.0], [-7.157, -6.198, 0.0], [0.0, 0.0, 46.08]], "symbols": "S Ga Ga S S Ga Ga S S Ga Ga S S Ga Ga S S Ga Ga S S Ga Ga S S Ga Ga S S Ga Ga S S Ga Ga S S Ga Ga S S Ga Ga S S Ga Ga S S Ga Ga S S Ga Ga S S Ga Ga S S Ga Ga S S Ga Ga S S Ga Ga S S Ga Ga S S Ga Ga S S Ga Ga S Bi Bi Bi Bi Bi Bi Bi Bi Bi Bi Bi Bi Bi Bi Bi Bi Bi Bi Bi Bi Bi Bi Bi Bi", "substrate_atoms": 84, "positions_from_the_learned_potential_A": [[-5.37, -1.03, 6.69], [-3.58, -2.06, 7.77], [-3.58, -2.07, 10.22], [-5.37, -1.03, 11.29], [-3.58, -2.07, 14.44], [-5.37, -1.03, 15.52], [-5.37, -1.03, 17.95], [-3.58, -2.07, 19.03], [-5.37, -1.03, 22.18], [-3.58, -2.07, 23.25], [-3.59, -2.07, 25.71], [-5.37, -1.04, 26.81], [-7.16, 2.07, 6.69], [-5.37, 1.04, 7.77], [-5.37, 1.03, 10.22], [-7.16, 2.07, 11.29], [-5.37, 1.03, 14.44], [-7.16, 2.07, 15.52], [-7.16, 2.07, 17.95], [-5.37, 1.03, 19.03], [-7.16, 2.07, 22.18], [-5.37, 1.03, 23.25], [-5.36, 1.02, 25.7], [-7.15, 2.08, 26.76], [-3.58, 2.07, 6.69], [-1.79, 1.04, 7.77], [-1.79, 1.03, 10.22], [-3.58, 2.07, 11.29], [-1.79, 1.03, 14.44], [-3.58, 2.07, 15.52], [-3.58, 2.07, 17.95], [-1.79, 1.03, 19.03], [-3.58, 2.07, 22.18], [-1.79, 1.03, 23.24], [-1.8, 1.03, 25.68], [-3.58, 2.06, 26.8], [-5.37, 5.17, 6.69], [-3.58, 4.13, 7.77], [-3.58, 4.13, 10.22], [-5.37, 5.16, 11.29], [-3.58, 4.13, 14.44], [-5.37, 5.16, 15.52], [-5.37, 5.16, 17.95], [-3.58, 4.13, 19.03], [-5.37, 5.16, 22.18], [-3.58, 4.13, 23.26], [-3.58, 4.13, 25.71], [-5.37, 5.16, 26.81], [-7.16, -4.13, 6.69], [-7.16, 4.13, 7.77], [-7.15, 4.13, 10.22], [-7.16, -4.13, 11.29], [-7.16, 4.13, 14.44], [-7.16, -4.13, 15.52], [-7.16, -4.13, 17.95], [-7.16, 4.13, 19.03], [-7.16, -4.13, 22.18], [-7.16, 4.13, 23.24], [-7.15, 4.14, 25.69], [-7.17, -4.14, 26.76], [-1.79, 5.17, 6.69], [-7.16, -2.06, 7.77], [-7.15, -2.07, 10.22], [-1.79, 5.16, 11.29], [-7.16, -2.07, 14.44], [-1.79, 5.16, 15.52], [-1.79, 5.16, 17.95], [-7.16, -2.07, 19.03], [-1.79, 5.16, 22.18], [-7.16, -2.06, 23.25], [-7.16, -2.06, 25.7], [-1.79, 5.17, 26.8], [-1.79, -1.03, 6.69], [-1.79, 7.23, 7.77], [-1.79, 7.23, 10.22], [-1.79, -1.03, 11.29], [-1.79, 7.23, 14.44], [-1.79, -1.03, 15.52], [-1.79, -1.03, 17.95], [-1.79, 7.23, 19.03], [-1.79, -1.03, 22.18], [-1.79, 7.23, 23.25], [-1.78, 7.22, 25.69], [-1.78, -1.04, 26.76], [-1.86, 2.02, 39.39], [-0.97, 4.6, 37.89], [-6.32, -3.68, 35.43], [-1.85, 2.0, 33.95], [-5.39, 6.17, 31.56], [-6.28, -3.65, 30.08], [-6.33, 3.56, 39.39], [-3.65, -3.15, 37.89], [-3.63, 4.07, 35.43], [-6.32, 3.55, 33.95], [-0.95, 4.58, 31.56], [-3.63, 4.09, 30.07], [-2.75, 6.66, 39.39], [-0.07, -0.05, 37.89], [-7.21, 0.97, 35.43], [-2.74, 6.65, 33.95], [-4.54, 1.52, 31.56], [-7.21, 0.95, 30.07], [-5.43, -1.08, 39.39], [-4.54, 1.5, 37.89], [-2.74, -0.58, 35.43], [-5.43, -1.1, 33.96], [-1.84, 9.25, 31.52], [-2.76, -0.54, 30.07]], "relaxed_positions_A": [[-5.37, -1.03, 6.69], [-3.58, -2.06, 7.77], [-3.58, -2.07, 10.22], [-5.37, -1.03, 11.29], [-3.58, -2.07, 14.44], [-5.37, -1.03, 15.52], [-5.37, -1.03, 17.95], [-3.58, -2.07, 19.03], [-5.37, -1.03, 22.18], [-3.58, -2.07, 23.26], [-3.59, -2.07, 25.7], [-5.37, -1.03, 26.79], [-7.16, 2.07, 6.69], [-5.37, 1.04, 7.77], [-5.37, 1.03, 10.22], [-7.16, 2.07, 11.29], [-5.37, 1.03, 14.44], [-7.16, 2.07, 15.52], [-7.16, 2.07, 17.95], [-5.37, 1.03, 19.03], [-7.16, 2.07, 22.18], [-5.37, 1.03, 23.26], [-5.36, 1.03, 25.7], [-7.16, 2.08, 26.74], [-3.58, 2.07, 6.69], [-1.79, 1.04, 7.77], [-1.79, 1.03, 10.22], [-3.58, 2.07, 11.29], [-1.79, 1.03, 14.44], [-3.58, 2.07, 15.52], [-3.58, 2.07, 17.95], [-1.79, 1.03, 19.03], [-3.58, 2.07, 22.18], [-1.79, 1.03, 23.24], [-1.8, 1.03, 25.67], [-3.57, 2.06, 26.78], [-5.37, 5.17, 6.69], [-3.58, 4.13, 7.77], [-3.58, 4.13, 10.22], [-5.37, 5.16, 11.29], [-3.58, 4.13, 14.44], [-5.37, 5.16, 15.52], [-5.37, 5.16, 17.95], [-3.58, 4.13, 19.03], [-5.37, 5.16, 22.18], [-3.58, 4.13, 23.26], [-3.58, 4.13, 25.71], [-5.38, 5.17, 26.78], [-7.16, -4.13, 6.69], [-7.16, 4.13, 7.77], [-7.15, 4.13, 10.22], [-7.16, -4.13, 11.29], [-7.16, 4.13, 14.44], [-7.16, -4.13, 15.52], [-7.16, -4.13, 17.95], [-7.16, 4.13, 19.03], [-7.16, -4.13, 22.18], [-7.16, 4.14, 23.24], [-7.15, 4.14, 25.67], [-7.17, -4.14, 26.74], [-1.79, 5.17, 6.69], [-7.16, -2.06, 7.77], [-7.15, -2.07, 10.22], [-1.79, 5.16, 11.29], [-7.16, -2.07, 14.44], [-1.79, 5.16, 15.52], [-1.79, 5.16, 17.95], [-7.16, -2.07, 19.03], [-1.79, 5.16, 22.18], [-7.16, -2.06, 23.26], [-7.16, -2.06, 25.7], [-1.79, 5.17, 26.78], [-1.79, -1.03, 6.69], [-1.79, 7.23, 7.77], [-1.79, 7.23, 10.22], [-1.79, -1.03, 11.29], [-1.79, 7.23, 14.44], [-1.79, -1.03, 15.52], [-1.79, -1.03, 17.95], [-1.79, 7.23, 19.03], [-1.79, -1.03, 22.18], [-1.79, 7.23, 23.24], [-1.78, 7.22, 25.67], [-1.77, -1.04, 26.74], [-1.86, 1.99, 39.42], [-0.98, 4.58, 37.92], [-6.33, -3.7, 35.47], [-1.85, 1.99, 33.95], [-5.38, 6.16, 31.64], [-6.26, -3.63, 30.11], [-6.34, 3.54, 39.42], [-3.66, -3.17, 37.92], [-3.64, 4.05, 35.47], [-6.33, 3.55, 33.95], [-0.95, 4.57, 31.65], [-3.62, 4.1, 30.09], [-2.76, 6.64, 39.42], [-0.08, -0.07, 37.92], [-7.22, 0.95, 35.47], [-2.74, 6.64, 33.95], [-4.55, 1.52, 31.64], [-7.21, 0.95, 30.1], [-5.44, -1.1, 39.42], [-4.55, 1.48, 37.92], [-2.75, -0.6, 35.47], [-5.43, -1.1, 33.95], [-1.84, 9.25, 31.59], [-2.77, -0.52, 30.11]], "largest_force_eV_per_A": 0.02}, "notes_on_the_results": {"warnings": ["Bi has few states at its Fermi level, which its faces, strain or doping can therefore move, and it's calculated without spin–orbit coupling."]}, "run_times": ["structure search with the learned potential PET-MAD and D3 (108 atoms): 148 s on 16 vCPUs (AMD EPYC).", "r²SCAN+rVV10 potentials and edges of a bulk crystal in our DFT code (8 atoms): 5 s on 16 vCPUs (AMD EPYC).", "HSE06 band edges of a bulk crystal in our DFT code (8 atoms): 5 s on 16 vCPUs (AMD EPYC).", "r²SCAN+rVV10 relaxation of a slab in our DFT code, 3 runs (24 to 108 atoms): 38 to 214 s each on 16 vCPUs (Intel Xeon).", "r²SCAN+rVV10 single point of a slab in our DFT code (108 atoms): 302 s on 60 vCPUs (Intel Xeon).", "r²SCAN+rVV10 single point of a slab in our DFT code, 2 runs (24 to 84 atoms): 78 to 166 s each on 16 vCPUs (Intel Xeon)."]}